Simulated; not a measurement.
{"material": "Fm-3m Li₂Te(111) on P6₃/m Ba₄Ta₂O₉(0001)", "family": "junctions of semiconductors and insulators", "design": {"substrate": "Ba4Ta2O9", "film": "Li2Te", "fit": 1}, "method": "Our DFT code. r²SCAN+rVV10 with PAW at 480 eV and a dipole correction, on two stoichiometric slabs that meet at one interface, in vacuum. A metal's slab is about 12 Å thick, and another's about 18 to 22 Å, or less in the densest crystals. The learned potential PET-MAD, with D3, thins the strained film, relaxes each slab's far face, and searches the placings of a few stored endings. It moves a magnetic metal, and some other magnets, only as a whole, and those thin as a usual metal does. For up to three pairs of endings, DFT then relaxes up to 6 Å on each side of the interface, with the rest of the film rigid, and the same atoms of each slab alone. The values are those of the pair with the highest work of separation less the cost of its two cuts, which is the potential's less what the bare slabs gain in DFT. Band edges are the unstrained bulk crystals' in HSE06, plus spin–orbit shifts from r²SCAN in VASP where an element is as heavy as Cu (in a magnet, only with Se, Br, Te or I). They are lined up by the atoms' potentials in each slab's middle, and followed to the interface along any field there. Where a metal's carriers enter r²SCAN's own bands, they are read just behind the relaxed atoms. The crystals were relaxed once beforehand in VASP's r²SCAN+rVV10, and PET-MAD ranked their faces.", "check_against_measurements": {"summary": "The valence offsets were compared with published measurements on 103 pairs, whatever face was measured, and the conduction offsets on 40, many of them derived from measured gaps. They were 0.91 and 0.93 eV off (root mean square). Half of the valence offsets were within 0.38 eV, but 19 missed by over 1 eV, and the worst by 3.9 eV. Sorted afterwards, those with a face that is said to be made neutral by a partly filled plane, or with a warning of a field, did no better than predicting no change, and those with a gap of over 6 eV were about 1.2 eV off. The work and the dipole are unchecked. About a fifth of the library was added after this comparison: most of its magnets, ordered alloys and semimetals, every crystal of over 24 atoms, and those with Pr, Nd or a noble gas.", "properties": {"valence offset": {"bar": "missed, with a mean error in a change of 0.92 eV, against a bar of 0.35 and 1.76 for predicting no change", "least_change_taken_as_resolved": "0.95 eV"}, "conduction offset": {"bar": "missed, with a mean error in a change of 0.70 eV, against a bar of 0.35 and 1.42 for predicting no change", "least_change_taken_as_resolved": "0.95 eV"}}}, "known_limit": "Our DFT code often warns that a k-mesh, which is shifted off Γ, lacks the crystal's symmetry. For 107 bulk crystals with that warning, the HSE06 gaps were within 0.1 eV of VASP's. Its effect on the slabs is untested.", "no_result": "In the learned potential PET-MAD the two crystals' atoms mix at once, so the search found no abrupt interface.", "run_times": ["HSE06 band edges of a bulk crystal in our DFT code (3 atoms): 6 s on 16 vCPUs (Intel Xeon).", "r²SCAN+rVV10 potentials and edges of a bulk crystal in our DFT code, 2 runs (3 to 30 atoms): 5 to 9 s each on 16 vCPUs (AMD EPYC).", "HSE06 band edges of a bulk crystal in our DFT code (30 atoms): 21 s on 60 vCPUs (AMD EPYC)."]}